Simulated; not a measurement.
{"formula": "CsS2", "space_group": "I-42d", "property": "band gap", "method": {"name": "HSE06, without phonons or spin–orbit coupling, but for the values that name the coupling", "program": "dft", "known_error": "In our tests on 150 semiconductors to which it gave 1 to 4 eV, HSE06 missed the measured gap by 0.3 eV on average, and was up to about 1 eV too narrow in ionic ones."}, "values": {"band_gap_eV": 2.82, "gap_type": "direct", "valence_top_at": "Γ", "conduction_bottom_at": "Γ", "least_direct_gap_eV": 2.82, "band_gap_with_spin_orbit_eV": 2.8}, "structure": {"cell": {"a": 11.379, "c": 13.015}, "sites": [["Cs", "8c", 0, 0, 0.168], ["Cs", "8d", 0.2991, 0.25, 0.125], ["S", "16e", 0.0729, 0.2359, 0.3133], ["S", "16e", 0.1043, 0.6604, 0.641]], "relaxed_in": "r²SCAN+rVV10", "starting_structure": "a guess, made by putting other elements into another crystal's structure, and relaxing or resizing it with learned potentials"}, "ground_state": {"method": "r²SCAN+rVV10", "program": "dft", "energy_above_hull_meV_per_atom": 37, "band_gap_eV": 2.01, "magnetic_order": "none"}, "notes_on_the_results": {"notes": ["The gap with spin–orbit coupling is HSE06's, less the 0.02 eV that the coupling takes from the gap in r²SCAN on this structure."]}, "run_times": {"this_property": ["HSE06 single point with band energies (24 atoms, 16 k-points, bands at 2 k-points): 38 s on 32 vCPUs (Intel Xeon).", "r²SCAN single point (24 atoms, 16 k-points): 22 s on 4 vCPUs (Intel Xeon).", "r²SCAN single point (24 atoms, 75 k-points): 19 s on 16 vCPUs (Intel Xeon).", "r²SCAN single point with band energies (24 atoms, 16 k-points, bands at 13 k-points): 13 s on 16 vCPUs (Intel Xeon).", "r²SCAN single point with band energies (24 atoms, 16 k-points, bands at 3 k-points): 27 s on 4 vCPUs (Intel Xeon).", "r²SCAN+SOC single point with band energies (24 atoms, 16 k-points, with a search for the band edges over many further k-points): 1.8 min on 16 vCPUs (Intel Xeon).", "Together these used 60 vCPU-minutes.", "Of these, the runs added for a study of the band edges with spin–orbit coupling (methods run: r²SCAN, r²SCAN+SOC) used 40 vCPU-minutes.", "A calculation may also rest on runs that weren't added for it."]}}